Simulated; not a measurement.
{"material": "Fm-3m CaF₂(111) on P-3m1 La₂O₃(0001)", "family": "junctions of semiconductors and insulators", "design": {"substrate": "La2O3", "film": "CaF2", "fit": 1}, "method": "One abrupt interface between two stoichiometric slabs in vacuum, at 0 K, with the film strained to the substrate. Indices are on the axes of each space group's standard setting. Each crystal was relaxed beforehand in r²SCAN+rVV10 in VASP. The learned potential PET-MAD ranked its faces and endings, and with D3 chose the arrangement, and but for magnetic metals and some other magnets set the film's thinning and inner displacements and each slab's far face, which DFT holds as they are. r²SCAN+rVV10 in our DFT code (PAW, 480 eV, dipole correction) relaxed up to 6 Å on each side of the interface, and the same atoms of each slab alone, for up to three pairs of endings. The values are those of the pair with the highest work of separation less the cost of its two cuts, which is the potential's less what the bare slabs gain in DFT. Band edges are those of the unstrained bulk crystals in HSE06, plus any spin–orbit shift from r²SCAN in VASP, lined up by the atoms' potentials in each slab's middle, and followed to the interface along any field there.", "check_against_measurements": {"summary": "The valence offsets were compared with published measurements on 103 pairs, whatever face was measured, and the conduction offsets on 40, many of them derived from measured gaps. They were 0.91 and 0.93 eV off (root mean square). Half of the valence offsets were within 0.38 eV, but 19 missed by over 1 eV, and the worst by 3.9 eV. Sorted afterwards, those with a face that is said to be made neutral by a partly filled plane, or with a warning of a field, did no better than predicting no change, and those with a gap of over 6 eV were about 1.2 eV off. The work and the dipole are unchecked. About a fifth of the library was added after this comparison: most of its magnets, ordered alloys and semimetals, every crystal of over 24 atoms, and those with Pr, Nd or a noble gas.", "properties": {"valence offset": {"bar": "missed, with a mean error in a change of 0.92 eV, against a bar of 0.35 and 1.76 for predicting no change", "least_change_taken_as_resolved": "0.95 eV"}, "conduction offset": {"bar": "missed, with a mean error in a change of 0.70 eV, against a bar of 0.35 and 1.42 for predicting no change", "least_change_taken_as_resolved": "0.95 eV"}}}, "known_limit": "Our DFT code often warns that a k-mesh, which is shifted off Γ, lacks the crystal's symmetry. For 107 bulk crystals with that warning, the HSE06 gaps were within 0.1 eV of VASP's. Its effect on the slabs is untested.", "warnings": ["Nothing tests how far the two crystals would react in time, or whether this interface could be grown. Other faces, endings or oxygen contents can give very different values."], "substrate": {"formula": "La2O3", "space_group": "P-3m1", "lattice_lengths_A": [3.924, 3.924, 6.077], "face": "(0001)", "cells_in_the_ending": 1, "outer_planes_before_relaxing": "O, La at 0.7 Å, O at 2.1 Å", "on_the_relaxed_bare_face": "each element's outermost atom lies at a depth of 0.0 Å for O and 0.6 Å for La", "hse06_gap_eV": 5.27, "r2scan_rvv10_gap_without_spin_orbit_coupling_eV": 4.18, "spin_orbit_coupling_included": true, "bare_ionisation_energy_eV": 6.37, "bare_electron_affinity_eV": 1.09}, "film": {"formula": "CaF2", "space_group": "Fm-3m", "lattice_lengths_A": [5.427, 5.427, 5.427], "face": "(111)", "cells_in_the_ending": 1, "outer_planes_before_relaxing": "F, Ca at 0.8 Å, F at 1.6 Å", "on_the_relaxed_bare_face": "each element's outermost atom lies at a depth of 0.0 Å for F and 0.8 Å for Ca", "note": "The lattice lengths are the unstrained crystal's, and the bare levels the strained film's.", "hse06_gap_eV": 9.49, "r2scan_rvv10_gap_without_spin_orbit_coupling_eV": 7.94, "spin_orbit_coupling_included": false, "bare_ionisation_energy_eV": 9.5, "bare_electron_affinity_eV": 0.0}, "fit": "1 cell of CaF₂(111) on 1 of La₂O₃(0001), with [1-10] along [11-20], in 13.3 Å² and 33 atoms; the film is strained by +2.3% and +2.3% in the plane and −2.2% along its normal", "values": {"valence_offset_eV": -2.53, "conduction_offset_eV": 1.69, "work_of_separation_J_per_m2": 1.46, "shortest_distance_across_A": 2.43, "interface_dipole_eV": 0.6, "alignment": "straddling (type I), with the lower conduction edge in La₂O₃ and the higher valence edge in La₂O₃"}, "standard_errors": {}, "definitions": {"valence_offset_eV": "The film's valence edge less the substrate's.", "conduction_offset_eV": "The film's conduction edge less the substrate's.", "work_of_separation_J_per_m2": "The energy to part the interface into two relaxed slabs, with the film still strained.", "shortest_distance_across_A": "The shortest distance between an atom of the substrate and one of the film.", "interface_dipole_eV": "How far joining raises the film's levels against the substrate's, from where a common vacuum level puts them."}, "search": ["the learned potential PET-MAD, with D3's dispersion, relaxed 32 placings, and has a work of separation of 1.55 J/m² for this one", "La₂O₃ ends, before relaxing and in one cell of its face, in O, La at 0.7 Å, O at 2.1 Å", "CaF₂ ends, before relaxing and in one cell of its face, in F, Ca at 0.8 Å, F at 1.6 Å"], "other_endings": [], "bonding": "shortest distance across 2.43 Å (Ca–O, the film's atom first); contacts within 1.17 times their covalent radii and 0.7 Å of both atoms' shortest: Ca–O 7.5 per nm² at 2.43 Å, F–La 7.5 per nm² at 2.44 Å", "structure": {"cell_A": [[3.924, 0.0, 0.0], [-1.962, 3.398, 0.0], [0.0, 0.0, 50.4]], "symbols": "O La O La O O La O La O O La O La O F Ca F F Ca F F Ca F F Ca F F Ca F F Ca F", "substrate_atoms": 15, "positions_from_the_learned_potential_A": [[-0.0, 2.26, 7.68], [1.96, 1.13, 8.31], [0.0, 0.01, 9.85], [-0.0, 2.26, 11.34], [1.96, 1.13, 12.01], [-0.0, 2.27, 13.78], [1.96, 1.13, 14.44], [0.0, 0.0, 15.93], [-0.0, 2.27, 17.42], [1.96, 1.13, 18.08], [-0.0, 2.27, 19.83], [1.96, 1.13, 20.52], [-0.0, 0.01, 21.98], [0.01, 2.28, 23.53], [1.96, 1.14, 24.18], [1.97, 1.13, 42.72], [0.0, 2.26, 41.95], [-1.95, 3.4, 41.19], [0.01, 2.27, 39.64], [1.96, 3.4, 38.9], [1.97, 1.13, 38.15], [0.0, 0.0, 36.57], [1.96, 1.13, 35.82], [0.0, 2.27, 35.08], [1.96, 1.13, 33.5], [0.0, 2.27, 32.76], [0.0, 0.0, 32.02], [0.0, 2.27, 30.42], [0.0, 0.0, 29.71], [1.96, 1.13, 28.94], [-0.0, 0.0, 27.35], [1.96, 1.14, 26.64], [0.0, 2.27, 25.94]], "relaxed_positions_A": [[-0.0, 2.26, 7.68], [1.96, 1.13, 8.31], [0.0, 0.01, 9.85], [-0.0, 2.26, 11.34], [1.96, 1.13, 12.01], [0.0, 2.27, 13.78], [1.96, 1.13, 14.44], [0.0, 0.0, 15.93], [0.0, 2.27, 17.42], [1.96, 1.13, 18.08], [0.0, 2.27, 19.86], [1.96, 1.13, 20.52], [-0.0, 0.0, 22.01], [0.0, 2.27, 23.51], [1.96, 1.13, 24.19], [1.97, 1.14, 42.69], [0.0, 2.26, 41.93], [-1.96, 3.4, 41.17], [0.0, 2.27, 39.62], [1.96, 3.4, 38.87], [1.96, 1.13, 38.13], [0.0, 0.0, 36.55], [1.96, 1.13, 35.8], [0.0, 2.27, 35.06], [1.96, 1.13, 33.48], [0.0, 2.27, 32.74], [0.0, 0.0, 32.0], [0.0, 2.27, 30.42], [0.0, 0.0, 29.68], [1.96, 1.13, 28.94], [0.0, 0.0, 27.36], [1.96, 1.13, 26.62], [0.0, 2.27, 25.95]], "largest_force_eV_per_A": 0.017}, "run_times": ["structure search with the learned potential PET-MAD and D3 (33 atoms): 65 s on 16 vCPUs (AMD EPYC).", "r²SCAN+rVV10 potentials and edges of a bulk crystal in our DFT code, 2 runs (3 to 5 atoms): 6 to 9 s each on 16 vCPUs (AMD EPYC, Intel Xeon).", "HSE06 band edges of a bulk crystal in our DFT code, 2 runs (3 to 5 atoms): 5 to 7 s each on 16 vCPUs (AMD EPYC, Intel Xeon).", "r²SCAN+rVV10 relaxation of a slab in our DFT code, 3 runs (15 to 33 atoms): 24 to 121 s each on 16 vCPUs (AMD EPYC).", "r²SCAN+rVV10 single point of a slab in our DFT code, 3 runs (15 to 33 atoms): 8 to 18 s each on 16 vCPUs (AMD EPYC)."]}